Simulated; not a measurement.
{"property": "binding of a point defect to a dislocation", "host": "Rh", "host_structure": "fcc", "dislocation": "1/2⟨110⟩ edge dislocation", "burgers_vector": "1/2⟨110⟩, 2.67 Å long", "line": "⟨112⟩", "glide_plane": "{111}", "defect": "Sn in place of Rh", "series": ["Substitutes for Rh, and its vacancy, at the 1/2⟨110⟩ edge dislocation in Rh, by defect", "Sn in place of Rh at the dislocations of Rh, by dislocation", "Substitutional Sn at the 1/2⟨110⟩ edge dislocation in fcc elements, by host"], "definition": "The defect's energy in the perfect crystal less that at its best place found at the core, each over the same cell without it, so that a positive value means attraction. The defect is defined by the atoms added and removed, and may take any shape.", "cell": "A periodic cell of 744 atoms, 9.3 Å long along the line, has two straight dislocations of opposite sign. Each lies 24 Å from the nearest other, and the cell was strained to cancel its mean normal stresses across the line, which leaves shear stresses of up to 1.4 GPa. Like dislocations repeat every 42 Å on a glide plane, which makes a split or spread core narrower than a lone one. One dislocation takes the defect.", "method": "Plane-wave PAW DFT in our DFT code, at 0 K, with no vibrations or spin–orbit coupling. Every run has a cutoff of 330 eV (the middle of its fade, and below the program's default for many elements), with our DFT code's larger frozen core for Rh, and Gaussian smearing of 0.25 eV. PBEsol relaxed the structures, at its own lattice. The values in r²SCAN and RPBE are single points on those, scaled to each one's own volume. Each supercell's energy follows our DFT code's search for lower electronic states, magnetic ones included. The reference is a perfect supercell of 288 atoms with the same length along the line. Forces are under 0.02 eV/Å, with the atoms over 11 Å across the line from the defect held, on a 1×1×2 k-mesh that is shifted by a quarter step. Half-shifted meshes of 2×2×7 and 3×3×7 in the two cells, run from the same moments with no new search, change PBEsol's binding by +0.05 eV, which is added to each method's value. They also decide between places within 0.08 eV.", "search": "At the core the learned potential PET-MAD made 47 relaxations, from unlike sites and from random leaps. DFT relaxed 5 structures: the lowest of those and some sites picked for their strain or bonding. The perfect crystal was searched likewise, with 1 in DFT.", "known_errors": "This kind of calculation narrowly missed its check against measurements. r²SCAN gave 9 of 13 bindings within a factor of 1.5 (median error 18%), while H in Al, N in Fe, O in Ta and Ag in Al were 36 to 70% too weak. Differences between like cases had 13 of 16 signs right, but a median error of 53%, where 50% was allowed. That covers only the hosts Al, Fe, Ni, Cu, Ag, Ta and W. In a test with embedded-atom potentials, this cell bound a vacancy 16% more strongly in Al and 26% more strongly in Cu than a cell over twice as wide. In 5 DFT repeats, a line at least half as long again changed the binding by 0.015 eV (3%) on average. In 11 random cases, a search twice as wide and from another seed changed none by over 0.03 eV (3%). On nine bindings in Al, Cu, Mo and W, eight of them in smaller cells, r²SCAN in VASP differed by 0.012 eV (2%) on average, and by at most 0.035 eV (9%). On 27 in Al, Nb and Ta it differed by 0.029 eV (4%) on average, and most for Fe, whose moments differed too: by 0.12 eV (14%) in Ta, and by 0.23 eV in Nb, where our DFT code found no binding. In 58 tests of r²SCAN, PBEsol and RPBE on small cells, these settings gave forces within 0.5% of those at 600 eV with the default cores.", "binding_energy_eV": {"PBEsol": 0.68, "r²SCAN": 0.63, "RPBE": 0.59}, "agreement": "All find attraction. They span 0.09 eV, or 14% of their mean size.", "by_place": {"about": "PBEsol's binding at each unlike place that it relaxed, on the relaxations' mesh, plus the finer meshes' change of the best place's binding. So the other rows can be 0.1 eV off.", "columns": ["x from the core's middle (Å)", "y", "the clean site's volume (% over the crystal's)", "nearest atoms", "binding (eV)"], "rows": [[-2.7, 1.3, 6.7, "12 Rh at 2.62–3.03 Å", 0.68], [-4.2, 1.4, 7.6, "13 Rh at 2.63–3.19 Å", 0.68], [18.4, -0.3, 0.0, "12 Rh at 2.71–2.74 Å", 0.01, "between the dislocations"], [-4.9, -0.8, -2.3, "11 Rh at 2.57–2.79 Å", -0.03], [-3.7, -3.1, -3.2, "12 Rh at 2.61–2.79 Å", -0.26]]}, "structures_in_PBEsol": {"about": "Of the main states. Atoms are given in Å from the guest, with z along the line, and at the core y normal to {111}. The crystal's nearest neighbours are 2.67 Å apart. A Löwdin charge depends on its basis, and suits only a comparison of the two places.", "clean_core": {"atoms_unlike_the_crystal's_by_common_neighbour_analysis_in_4.63_ang_of_line": {"hcp": 10, "other": 8}}, "at_the_core": {"ang_from_the_core's_middle": 3.0, "side": "away from the extra half-plane (stretched)", "clean_site's_Voronoi_volume_percent_over_the_crystal's": 6.7, "nearest_atoms": "12 Rh at 2.62–3.03 Å", "ang_off_its_site": 0.06, "host_atoms_that_moved_over_0.3_bonds": 0, "Lowdin_charge_e": -0.22, "moment_added_to_the_cell_muB": 0.0, "atoms": ["Sn 0.00 0.00 0.00", "Rh 0.37 -2.27 -1.25", "Rh -1.44 2.16 0.58", "Rh 1.54 2.11 0.64", "Rh -1.47 0.00 2.28", "Rh -0.92 -2.30 1.15", "Rh 0.02 2.11 -1.76", "Rh 1.56 -0.03 -2.28", "Rh 1.53 -0.04 2.39", "Rh -1.57 -0.01 -2.46", "Rh 1.64 -2.26 1.06", "Rh 3.01 -0.03 0.05", "Rh -3.03 0.05 -0.19", "Rh -2.17 -2.23 -1.14", "Rh 0.04 2.09 2.92", "Rh 2.91 -2.25 -1.28", "Rh -2.81 2.20 -1.76", "Rh 2.95 2.10 -1.67"]}, "in_the_perfect_crystal": {"nearest_atoms": "12 Rh at 2.72–2.73 Å", "ang_off_its_site": 0.0, "host_atoms_that_moved_over_0.3_bonds": 0, "Lowdin_charge_e": -0.22, "moment_added_to_the_cell_muB": 0.0, "atoms": ["Sn 0.00 0.00 0.00", "Rh 1.36 0.00 2.35", "Rh -1.36 0.00 -2.35", "Rh 1.36 0.00 -2.35", "Rh -1.36 0.00 2.35", "Rh 1.36 -2.22 -0.78", "Rh -1.36 2.22 0.78", "Rh 0.00 -2.22 1.57", "Rh 0.00 2.22 -1.57", "Rh -1.36 -2.22 -0.78", "Rh 1.36 2.22 0.78", "Rh -2.73 0.00 0.00", "Rh 2.73 0.00 0.00", "Rh 0.00 -2.18 -3.08", "Rh 0.00 2.19 3.08", "Rh -2.67 -2.18 1.54", "Rh 2.67 2.18 -1.54", "Rh 2.68 -2.18 1.54", "Rh -2.68 2.19 -1.54"]}}, "run_times": ["PBEsol relaxation of the host alone in the dipole's cell, with a search for lower electronic states, in our DFT code (744 atoms): 226 s on one H200.", "a search of a defect's sites and shapes, with the learned potential PET-MAD, 2 runs (288 to 744 atoms): 123 to 214 s each on 16 vCPUs (AMD EPYC).", "PBEsol relaxation of the defect in the dipole's cell, with a search for lower electronic states, in our DFT code, 3 runs (744 atoms): 219 to 227 s each on one H100.", "PBEsol relaxation of the defect in the dipole's cell, with a search for lower electronic states, in our DFT code, 2 runs (744 atoms): 199 to 201 s each on one H200.", "PBEsol single point of the host alone in the dipole's cell, on a finer mesh, in our DFT code (744 atoms): 194 s on one H200.", "PBEsol single point of the defect in the dipole's cell, on a finer mesh, in our DFT code, 2 runs (744 atoms): 104 to 179 s each on one H200.", "PBEsol single point of the defect in the dipole's cell, on a finer mesh, in our DFT code, which lacked memory, which ended unfinished: 2 s on 32 vCPUs (AMD EPYC).", "PBEsol single point of the host alone in the dipole's cell, on a finer mesh, in our DFT code (744 atoms): 136 s on one H100.", "PBEsol single point of the defect in the dipole's cell, on a finer mesh, in our DFT code (744 atoms): 136 s on one H100.", "r²SCAN single point of the defect in the dipole's cell, with a search for lower electronic states, in our DFT code (744 atoms): 387 s on one H100.", "r²SCAN single point of the host alone in the dipole's cell, with a search for lower electronic states, in our DFT code (744 atoms): 344 s on one H200.", "RPBE single point of the defect in the dipole's cell, with a search for lower electronic states, in our DFT code (744 atoms): 211 s on one H200.", "RPBE single point of the host alone in the dipole's cell, with a search for lower electronic states, in our DFT code (744 atoms): 210 s on one H200.", "PBEsol relaxation of the host alone in the perfect supercell, with a search for lower electronic states, in our DFT code (288 atoms): 783 s on 16 vCPUs (AMD EPYC).", "PBEsol relaxation of the defect in the perfect supercell, with a search for lower electronic states, in our DFT code (288 atoms): 1,254 s on 16 vCPUs (AMD EPYC).", "PBEsol single point of the host alone in the perfect supercell, on a finer mesh, in our DFT code (288 atoms): 35 s on one H200.", "PBEsol single point of the defect in the perfect supercell, on a finer mesh, in our DFT code (288 atoms): 32 s on one H100.", "r²SCAN single point of the defect in the perfect supercell, with a search for lower electronic states, in our DFT code (288 atoms): 2,686 s on 16 vCPUs (AMD EPYC).", "r²SCAN single point of the host alone in the perfect supercell, with a search for lower electronic states, in our DFT code (288 atoms): 1,391 s on 16 vCPUs (AMD EPYC).", "RPBE single point of the defect in the perfect supercell, with a search for lower electronic states, in our DFT code (288 atoms): 1,330 s on 16 vCPUs (AMD EPYC).", "RPBE single point of the host alone in the perfect supercell, with a search for lower electronic states, in our DFT code (288 atoms): 789 s on 16 vCPUs (AMD EPYC)."]}